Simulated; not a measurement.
{"formula": "BaAg2Al", "space_group": "P6_3/mmc", "property": "plasma frequency and Fermi velocity", "method": {"name": "r²SCAN", "program": "The DFT code and BoltzTraP2 26.3.1", "known_error": "In our tests on 28 metals, its plasma frequencies missed the measured ones by 13% in the median and were mostly too high, most of all in the magnets Fe and FeSn, at 1.7 and 2.6 times the measured."}, "notes": ["BoltzTraP2 interpolated the bands from 220 irreducible k-points. The sums over the Fermi surface are at 300 K, without spin–orbit coupling. The plasma frequency is Drude's, unscreened. All electrons are taken to have one mean free path λ, which isn't calculated. Correlations that make electrons heavier are left out."], "structure": {"cell": {"a": 4.621, "c": 11.636}, "sites": [["Ba", "2c", "1/3", "2/3", 0.25], ["Ag", "4f", "1/3", "2/3", 0.5411], ["Al", "2a", 0, 0, 0]], "relaxed_in": "r²SCAN", "starting_structure": "a guess, made by putting other elements into a known structure and scaling its cell"}, "values": {"plasma_frequency_eV": 4.98, "rms_fermi_velocity_1e5_m_per_s": 7.09, "resistivity_times_mean_free_path_1e-16_ohm_m2": 16.2, "lowest_plasma_frequency_eV": 1.96, "highest_plasma_frequency_eV": 5.93, "resistivity_times_mean_free_path_along_best_axis_1e-16_ohm_m2": 11.8, "resistivity_times_mean_free_path_along_worst_axis_1e-16_ohm_m2": 62.1}, "ground_state": {"method": "r²SCAN", "program": "dft", "energy_above_hull_meV_per_atom": 44, "magnetic_order": "none"}, "notes_on_the_results": {"notes": ["The plasma frequency is 5.93 eV in the ab plane and 1.96 along c, with a root mean square of 4.98. On their own k-mesh, these sums have 0.51 states per eV and atom at the Fermi level.", "The resistivity times λ is 11.8 × 10⁻¹⁶ Ω m² in the ab plane and 62.1 along c, with a harmonic mean of 16.2."]}, "run_times": {"this_property": ["r²SCAN single point with band energies, 2 runs (8 atoms, 324 k-points): 19 s (bands at 42 k-points) and 29 s (bands at 96 k-points) on 4 vCPUs (Intel Xeon).", "r²SCAN single point with band energies, 3 runs (8 atoms, 324 k-points): from 10 s to 20 s (both of those: bands at 320 k-points) on 16 vCPUs, summing to 45 s.", "BoltzTraP2, band interpolation and Boltzmann transport, 3 runs (8 atoms, 6 bands): from 9 s (42 irreducible k-points) to 11 s (96 irreducible k-points) on 4 vCPUs (AMD EPYC), summing to 30 s.", "Together these used 17 vCPU-minutes."]}}